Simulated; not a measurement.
{"formula": "Ba3AgBi6Se13", "space_group": "P2_1/m", "property": "Bader charges", "method": {"name": "r²SCAN+rVV10, with Bader's analysis of the density", "program": "our DFT code", "known_error": "In our tests on over 100 crystals, our DFT code's and VASP's mean charges of an element differed by 0.01 e in the median, and by about 0.3 e at most, in perchlorates, where our DFT code's match a calculation with all the electrons."}, "notes": ["Sites are numbered by element in the order of the structure's list, and are given only where an element's atoms differ by 0.05 e or more.", "A Bader charge is not an oxidation state: in a salt it's usually smaller, and in an alloy it also counts how the atoms share the space.", "Our own script averages the atoms' charges, and gives any maximum of the density on a bond between two like atoms of a non-metal or metalloid to those atoms.", "Electrons between the atoms, as in an electride, count as an atom's unless the density has a maximum there.", "The values leave out spin–orbit coupling."], "caution": "The crystal's structure or ground state is in some doubt; see the notes after the results.", "values": {"mean_charges_e": {"Ag": 0.46, "Ba": 1.46, "Bi": 1.13, "Se": -0.89}, "charges_of_unlike_sites_e": {"Bi1": 1.13, "Bi2": 1.17, "Bi3": 1.08, "Bi4": 1.12, "Bi5": 1.14, "Bi6": 1.1, "Se1": -0.86, "Se2": -0.75, "Se3": -0.94, "Se4": -0.85, "Se5": -1.09, "Se6": -0.95, "Se7": -0.86, "Se8": -0.85, "Se9": -1.08, "Se10": -0.93, "Se11": -0.95, "Se12": -0.71, "Se13": -0.76}, "mean_basin_volumes_Å3": {"Ag": 19.7, "Ba": 27.1, "Bi": 24.2, "Se": 32.7}}, "structure": {"cell": {"a": 17.095, "b": 4.235, "c": 18.552, "beta": 90.75}, "sites": [["Ag", "2e", 0.0139, 0.25, 0.2502], ["Ba", "2e", 0.2584, 0.25, 0.3237], ["Ba", "2e", 0.4828, 0.25, 0.1577], ["Ba", "2e", 0.7581, 0.25, 0.2364], ["Bi", "2e", 0.0755, 0.25, 0.9219], ["Bi", "2e", 0.0963, 0.25, 0.524], ["Bi", "2e", 0.3238, 0.25, 0.9751], ["Bi", "2e", 0.5093, 0.25, 0.6172], ["Bi", "2e", 0.691, 0.25, 0.4569], ["Bi", "2e", 0.8321, 0.25, 0.8809], ["Se", "2e", 0.043, 0.25, 0.0845], ["Se", "2e", 0.086, 0.25, 0.7712], ["Se", "2e", 0.2326, 0.25, 0.6252], ["Se", "2e", 0.2741, 0.25, 0.1425], ["Se", "2e", 0.369, 0.25, 0.835], ["Se", "2e", 0.3939, 0.25, 0.4642], ["Se", "2e", 0.5753, 0.25, 0.9854], ["Se", "2e", 0.58, 0.25, 0.3245], ["Se", "2e", 0.6081, 0.25, 0.7325], ["Se", "2e", 0.8069, 0.25, 0.06], ["Se", "2e", 0.8133, 0.25, 0.5577], ["Se", "2e", 0.8836, 0.25, 0.7412], ["Se", "2e", 0.9848, 0.25, 0.4041]], "relaxed_in": "r²SCAN+rVV10", "starting_structure": "a guess, made by putting other elements into another crystal's structure, and relaxing or resizing it with learned potentials"}, "ground_state": {"method": "r²SCAN+rVV10", "program": "our DFT code", "energy_above_hull_meV_per_atom": 20, "magnetic_order": "ferromagnetic", "kind_of_order_is_decided_in_this_method": false}, "notes_on_the_results": {"notes": ["The remaining notes are on the crystal's structure and ground state.", "The magnetic order is undecided, since the lowest states are too close to rank with confidence. DFT often gives a metal weak moments that the real one lacks, so this one's may not be real.", "Spin–orbit coupling takes the ground state's density of states at the Fermi level from 0.23 to 0.28 per eV per atom."]}, "run_times": {"this_property": ["Our DFT code, r²SCAN+rVV10 single point with Bader charges (46 atoms, 64 k-points, spin-polarised): 30 min on 16 vCPUs (Intel Xeon)."]}}